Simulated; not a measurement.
{"formula": "Ba2Mg7H18", "space_group": "P-1", "property": "band gap", "method": {"name": "HSE06, without phonons or spin–orbit coupling, but for the values that name the coupling", "program": "dft", "known_error": "In our tests on crystals other than halides to which it gave 4 to 6 eV, HSE06 missed 14 measured band gaps by 0.4 eV on average, nearly always too narrow, and 28 edges of absorption by as much, either way."}, "notes": ["HSE06's band edges were sought on its k-mesh, at points where the ground state's bands lie at or near their edges, and where its own levels pointed to a narrower gap. So a place that symmetry doesn't fix is usually taken from those bands, and is only rough.", "Coordinates of k are in the reciprocal axes of the conventional cell."], "structure": {"cell": {"a": 6.814, "b": 7.018, "c": 7.246, "alpha": 94.03, "beta": 92.49, "gamma": 116.35}, "sites": [["Ba", "2i", 0.3155, 0.687, 0.1315], ["Mg", "1a", 0, 0, 0], ["Mg", "2i", 0.1763, 0.3764, 0.6919], ["Mg", "2i", 0.1865, 0.8651, 0.6759], ["Mg", "2i", 0.3915, 0.2665, 0.3766], ["H", "2i", 0.0752, 0.2801, 0.9241], ["H", "2i", 0.0969, 0.1336, 0.2574], ["H", "2i", 0.0998, 0.599, 0.7812], ["H", "2i", 0.107, 0.7732, 0.4246], ["H", "2i", 0.2752, 0.0026, 0.9369], ["H", "2i", 0.2953, 0.1731, 0.6196], ["H", "2i", 0.3244, 0.5109, 0.4742], ["H", "2i", 0.471, 0.5559, 0.818], ["H", "2i", 0.4916, 0.9237, 0.6831]], "relaxed_in": "r²SCAN", "starting_structure": "a guess, made by putting other elements into another crystal's structure, and relaxing or resizing it with learned potentials"}, "values": {"band_gap_eV": 4.89, "gap_type": "indirect", "valence_top_at": "zone-boundary point k = (0, 0, 0.5)", "conduction_bottom_at": "near k = (−0.41, 0.05, 0.44)", "least_direct_gap_eV": 5.11, "least_direct_gap_at": "near k = (0.17, −0.39, 0.43)", "band_gap_with_spin_orbit_eV": 4.89}, "ground_state": {"method": "r²SCAN", "program": "dft", "energy_above_hull_meV_per_atom": 0, "band_gap_eV": 4.38, "magnetic_order": "none"}, "notes_on_the_results": {"notes": ["Spin–orbit coupling doesn't change the gap in r²SCAN on this structure, and so is taken not to change HSE06's."]}, "run_times": {"this_property": ["HSE06 single point with band energies (27 atoms, 3×3×3 k-mesh, bands at 14 k-points): 19 s on 16 vCPUs (AMD EPYC).", "r²SCAN+SOC single point with band energies (27 atoms, 36 k-points, with a search for the band edges over many further k-points): 14 s on 16 vCPUs (Intel Xeon).", "Together these used 8.8 vCPU-minutes.", "Of these, the runs added for a study of the band edges with spin–orbit coupling (methods run: r²SCAN+SOC) used 3.7 vCPU-minutes.", "A calculation may also rest on runs that weren't added for it."]}}